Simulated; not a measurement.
{"formula": "CsGeH3", "space_group": "Pnma", "property": "effective masses", "method": {"name": "r²SCAN without spin–orbit coupling or phonons, as the bare bands' conductivity masses, averaged over each edge's carriers at 300 K", "program": "The DFT code and BoltzTraP2 26.3.1", "known_error": "In our tests against HSE06 with spin–orbit coupling, r²SCAN's mean masses were 8% off for the electrons of 12 semiconductors and 13% off for the holes of nine, which were mostly too light."}, "notes": ["A carrier's mass is the harmonic mean over directions.", "The distance to the next band is the least at one k-point, among the states within 0.1 eV of the edge.", "The remaining notes are on the crystal's structure and ground state.", "The gap in r²SCAN is typically 20 to 30% too narrow, by our tests."], "structure": {"cell": {"a": 9.658, "b": 5.963, "c": 7.529}, "sites": [["Cs", "4c", 0.1934, 0.25, 0.1575], ["Ge", "4c", 0.0459, 0.25, 0.6547], ["H", "4c", 0.3828, 0.25, 0.8112], ["H", "8d", 0.0696, 0.0574, 0.8002]], "relaxed_in": "r²SCAN", "starting_structure": "a guess, made by putting other elements into another crystal's structure, and relaxing or resizing it with learned potentials"}, "values": {"electron_mass_mₑ": 0.85, "electron_masses_by_direction_mₑ": {"along c": 0.69, "along b": 0.93, "along a": 1.0}, "electron_density_of_states_mass_mₑ": 0.9, "effective_density_of_conduction_states_at_300_K_per_cm3": 2.1e+19, "conduction_bottom_at": "Γ", "distance_to_the_next_conduction_band_eV": 0.0, "hole_mass_mₑ": 1.3, "hole_masses_by_direction_mₑ": {"along c": 0.97, "along a": 1.5, "along b": 1.8}, "hole_density_of_states_mass_mₑ": 1.3, "effective_density_of_valence_states_at_300_K_per_cm3": 3.8e+19, "valence_top_at": "Γ", "distance_to_the_next_valence_band_eV": 0.14}, "ground_state": {"method": "r²SCAN", "program": "dft", "energy_above_hull_meV_per_atom": 0, "magnetic_order": "none"}, "run_times": {"this_property": ["r²SCAN single point with band energies, 6 runs (20 atoms, 24 k-points): from 7 s (bands at 30 k-points) to 20 s (bands at 228 k-points) on 16 vCPUs (Intel Xeon), summing to 82 s.", "BoltzTraP2, band interpolation and Boltzmann transport (20 atoms, 6 bands, 421 irreducible k-points): 10 s on 4 vCPUs (AMD EPYC).", "Together these used 23 vCPU-minutes."]}}